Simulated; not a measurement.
{"capacitor": "A film of polar (Pca2₁) Hf₀.₅Zr₀.₅O₂ (001), 8 cation planes thick, at the polar bulk's lattice, between ZrN(001) electrodes, polarised upwards, with one O moved from the film's outermost layer into the electrode at the top face", "model": "It's a periodic stack at 0 K, which starts as one domain with abrupt, coherent interfaces, though the search may move their outermost anions. One slab of the electrode joins the film's top to the next image's bottom, which shorts the capacitor. The cell's area is 52.8 Å², each plane has 4 of the film's cations, and the electrodes are strained onto it. The alloy is one ordered arrangement, with the same composition in every layer, so its gap can differ from a random alloy's. Unless a change is named, the film starts stoichiometric, with each face ending in half of a plane of O, one for each outermost cation. Polarisation is counted from the cubic fluorite's, with every O kept between its two planes of cations.", "method": "Plane-wave PAW DFT in VASP 6.6.1 at 520 eV, with 4 irreducible k-points, Gaussian smearing of 0.15 eV and no spin. For each face the learned potential PET-MAD proposed structures, from a basin-hopping search of the registry and the outermost atoms' places, at one orientation of the electrode. Where it found several low ones, they were ranked by three DFT steps each, in a film of 6 cation planes whose middle was held as in the bulk. The whole stack's atoms and its third cell vector were then relaxed in r²SCAN+rVV10, with PET-MAD proposing the steps. Every other method is a single point on that structure. In that relaxed stack PET-MAD tried 12 anions to take, 24 places for the atom and 88 starts in which it takes the site of one of the electrode's own non-metal atoms, which goes to the face. After three DFT steps its best starts had 1.90 eV, 2.01 eV and 0.00 eV over the one that was relaxed in r²SCAN+rVV10, as a neutral cell. The defect repeats every 53 Å² (1.9×10¹⁴ cm⁻²), with its nearest image 7.3 Å away. A defect can trade electrons with the electrodes, and a charged one is then a sheet of charge, which can cost more than a dilute one would. No atom enters or leaves the cell. Where atoms took each other's sites, the defect is given where it ended. The emptied site is carried with the cation planes beside it. The bands' shifts are those of the electrostatic potential at the cations. A barrier is the distance from the Fermi level to the film's band edge, extrapolated to its outermost cations along the straight line of the electrostatic potential at its middle's atoms, whose slope is the field. In a polar (001) fluorite that line is fitted with a tail from each face, which falls to 31% a plane, so its field is the one that the middle would have without the faces' distortions. r²SCAN+rVV10's edges are those of a crystal that repeats the film's middle, on a Γ-centred mesh and without spin–orbit coupling. A layer's offset is null where it lacks a fifth or more of the bulk's anions. The outermost layer has the O on both sides of the outermost cations.", "known_errors": "Against measurements of which electrode takes more oxygen from Hf₀.₅Zr₀.₅O₂, three of four pairs are in the right order, which just misses our mark. TiN rightly comes before RuO₂, Mo and Pt, but W wrongly comes after Pt, by 0.3 eV (9%). Faces of nearly the same energy can have very different barriers, and the search can miss a lower one. Between HfO₂, Hf₀.₅Zr₀.₅O₂ and ZrO₂ on one electrode, beyond the usual shift between those films, 30% of the barriers differed by over 0.25 eV (14% of their mean), and the worst by 2.5 eV, which can reverse the change on switching. So such a difference may come from the face that was found, and not from the film or electrode.", "numerical_checks": "The relaxation took 7 DFT points, and left a largest force of 0.018 eV/Å. A single point with spin ended with no moment over 0.05 µB.", "doubts": ["Some of these results are doubtful; see the notes after them."], "the_film's_bulk": {"lattice": "stress-free", "atoms_in_its_cell": 12, "that_cell's_r²SCAN+rVV10_edges_A": [5.245, 5.035, 5.057], "angles_deg": [90.0, 90.0, 90.0], "gaps_eV": {"r²SCAN+rVV10": 4.59, "PBEsol": 4.03, "LDA": 3.97, "RPBE": 4.14, "TASK": 5.33, "HSE06": 5.75}, "the_polar_phase's_r²SCAN+rVV10_polarisation_across_the_film_uC_per_cm2": 54.7, "its_PBEsol_optical_permittivity": 5.22}, "the_electrodes": {"crystal": "rock-salt ZrN", "face": "ZrN(001)", "r²SCAN+rVV10_bulk_a_b_c_A": [4.577, 4.577, 4.577], "principal_strains_to_fit_the_film_percent": [2.5, -1.6], "atomic_planes": 5, "atoms_in_its_first_plane": {"Zr": 5, "N": 5}}, "an_exchange_of_atoms": "The moved O has taken the site of one of the electrode's N, which ended 2.9 Å from the emptied site, at a height of 18.5 Å. So the energy is that of this exchange, which can be several eV under that of a vacancy and an interstitial.", "energy_to_make_it_eV": {"r²SCAN+rVV10": 1.21, "PBEsol": 0.95, "LDA": 1.01, "RPBE": 0.65, "the_methods_agree_in_sign": "yes", "PBEsol_on_a_finer_k-mesh": 1.02}, "without_the_defect": {"outcome": "It stays polar, with 99% of the bulk's polarisation across its middle.", "r²SCAN+rVV10_barriers_at_the_bottom_and_top_eV": {"for_electrons": [1.14, 1.14], "for_holes": [3.47, 3.47]}, "r²SCAN+rVV10_upward_field_MV_per_cm": 0.0}, "r²SCAN+rVV10_surroundings": {"the_emptied_site": {"height_above_the_bottom_cation_plane_A": 16.49, "its_nearest_atoms_before_A": "Zr 2.00; Zr 2.10; Hf 2.11; O 2.42; O 2.52; O 2.63; O 2.71; O 2.75", "and_after_A": "O 1.85; Hf 2.07; O 2.12; O 2.23; O 2.49; Zr 2.50; O 2.52; Zr 2.55"}, "the_moved_or_added_atom": {"height_above_the_bottom_cation_plane_A": 22.95, "its_nearest_atoms_A": "Zr 2.29; Zr 2.32; Zr 2.32; Zr 2.34; Zr 2.40; Zr 2.44", "Bader_charge_e": -1.53, "depth_past_the_electrode's_first_plane_of_metal_A": 2.29}, "electrons_that_the_electrode's_own_atoms_gain_at_the_bottom_and_top_by_Bader": [0.22, -0.13], "cation_planes_from_the_bottom": {"height_A": [0.0, 2.69, 5.23, 7.76, 10.29, 12.84, 15.34, 18.15], "cations'_offset_above_their_layer's_anions_A": [null, 0.32, 0.25, 0.26, 0.26, 0.26, 0.2, null], "that_offset_in_the_bulk_A": [0.29, 0.29, 0.29, 0.29, 0.29, 0.29, 0.29, 0.29], "states_at_the_Fermi_level_per_eV_and_cation": [0.028, 0.0013, 0.00012, 4.9e-05, 0.00037, 0.0033, 0.018, 0.11], "cations'_mean_Bader_charge_e": [2.6, 2.66, 2.67, 2.67, 2.67, 2.67, 2.64, 2.49], "that_offset_without_the_defect_A": [null, 0.35, 0.28, 0.29, 0.29, 0.28, 0.28, null], "the_defect's_shift_of_the_bands_against_the_Fermi_level_eV": [-0.14, -0.2, -0.27, -0.36, -0.48, -0.56, -0.31, -0.09]}}, "r²SCAN+rVV10_structure": {"formula": "O64Zr41Hf16N25", "cell_A": [[5.247, 5.035, 0.0], [-5.244, 5.035, 0.0], [0.669, 0.338, 32.761]], "only_these_atoms_are_printed": "those within 4.5 Å of the defect", "the_emptied_site_x_y_z_A": [1.54, 4.14, 16.49], "atoms_x_y_z_A": "Zr 2.81 5.04 12.84; Hf 0.17 2.75 12.90; O -3.33 6.76 13.33; O 1.83 6.73 13.55; O -0.88 6.27 13.81; O -1.27 8.80 14.00; O -1.32 3.76 14.18; O 1.34 4.01 14.27; Zr -2.46 7.43 15.12; Zr 2.44 7.70 15.27; Hf 5.06 5.07 15.46; Hf -0.05 5.02 15.51; O 1.14 1.48 16.09; O -1.44 1.53 16.21; O 1.00 6.56 16.23; O -1.75 5.90 16.28; O 3.64 3.82 16.39; O -0.22 3.77 16.93; Zr -3.05 5.69 17.87; Hf -0.76 2.21 18.12; Hf 1.14 7.54 18.20; O 0.03 0.18 18.36; Zr 3.14 4.06 18.40; O 1.49 2.61 18.49; N 2.49 6.04 18.50; O -0.89 7.19 18.51; O -2.27 3.76 18.54; N -0.82 1.97 20.44; N 1.13 7.95 20.45; N -2.97 5.89 20.46; N 3.33 3.95 20.56; Zr -5.05 4.99 20.63; Zr -0.90 6.86 20.65; N 0.14 4.92 20.65; Zr -1.92 3.92 20.66; Zr 1.23 2.94 20.68; Zr 2.23 5.97 20.69; Zr 1.14 7.92 22.85; Zr -0.86 1.87 22.85; Zr -2.99 6.00 22.87; N -5.06 4.93 22.90; N -0.89 6.93 22.92; Zr 0.27 4.95 22.93; N 1.19 2.92 22.95; O -1.92 3.95 22.95; N 2.28 5.97 22.97; N -2.96 5.94 25.14; N -0.88 1.92 25.14; N 1.22 7.96 25.15; Zr -5.07 4.94 25.18; Zr 1.21 2.91 25.20; N 0.17 4.93 25.20; Zr -0.88 6.95 25.21; Zr 2.28 5.95 25.21; Zr -1.93 3.93 25.27"}, "notes_on_the_results": {"doubts": ["Atoms near the defect ended up to 5.2 Å from their sites, so the energy includes their moving, and it may be spread over several sites.", "At one face or both, the electrode's atoms moved by a median of up to 0.4 Å against the film, so the energy includes its sliding or rearranging."]}, "run_times": ["r²SCAN+rVV10 relaxation of the film's bulk crystal in VASP (12 atoms): 974 s on 32 vCPUs (AMD EPYC).", "r²SCAN+rVV10, PBEsol, LDA, RPBE, TASK band edges of the film's bulk crystal in VASP (12 atoms): 110 s on 32 vCPUs (AMD EPYC).", "HSE06 band edges of the film's bulk crystal in VASP (12 atoms): 2,856 s on 32 vCPUs (AMD EPYC).", "r²SCAN+rVV10 Berry phases and PBEsol optical permittivity of the film's bulk crystal in VASP (12 atoms): 1,084 s on 32 vCPUs (AMD EPYC).", "r²SCAN+rVV10 relaxation of an electrode's bulk crystal in VASP (8 atoms): 993 s on 16 vCPUs (AMD EPYC).", "search for an interface's structure with the learned potential PET-MAD, 2 runs (98 atoms): 431 to 544 s each on 32 vCPUs (AMD EPYC, Intel Xeon).", "first relaxation of a capacitor with the learned potential PET-MAD, 8 runs (122 to 146 atoms): 14 to 28 s each on 8 vCPUs (AMD EPYC, Intel Xeon).", "r²SCAN+rVV10 relaxation of a capacitor in VASP, with steps from PET-MAD, 13 runs (122 to 146 atoms): 2,186 to 11,918 s each on 32 vCPUs (AMD EPYC, Intel Xeon).", "search for a defect's site with the learned potential PET-MAD, 2 runs (146 atoms): 289 to 528 s each on 32 vCPUs (AMD EPYC).", "r²SCAN+rVV10 single point of a capacitor in VASP, with Bader charges by critic2, 2 runs (146 atoms): 1,662 to 1,701 s each on 32 vCPUs (Intel Xeon).", "PBEsol, LDA, RPBE single points of a capacitor in VASP, 2 runs (146 atoms): 664 to 1,818 s each on 32 vCPUs (AMD EPYC).", "PBEsol single point of a capacitor in VASP, 2 runs (146 atoms): 1,007 to 1,360 s each on 32 vCPUs (AMD EPYC, Intel Xeon).", "r²SCAN+rVV10 single point of a capacitor with spin in VASP (146 atoms): 1,847 s on 32 vCPUs (AMD EPYC).", "r²SCAN+rVV10 single point of a capacitor with spin in VASP, with no result: 19,628 s on 32 vCPUs (AMD EPYC).", "TASK single point of a capacitor in VASP (146 atoms): 1,342 s on 32 vCPUs (Intel Xeon).", "r²SCAN+rVV10 band edges and Berry phase of a crystal that repeats the film's middle in VASP (12 atoms): 89 s on 32 vCPUs (AMD EPYC)."]}